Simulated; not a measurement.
{"formula": "Nb3Si(PO4)6", "space_group": "R3", "property": "orbital make-up of the electronic states", "method": {"name": "r²SCAN, with Löwdin's projections of the states", "program": "our DFT code", "known_error": "In our tests on 61 crystals, our DFT code and VASP agreed within 0.05 eV on a centre and 1 point on a share nine times in ten, but another choice of orbitals often changes a share by 10 to 60% of itself, and typically moves a centre by 0.1 eV, or by 0.3 for an early metal's d and 0.7 for a metal's p."}, "notes": ["Our DFT code projects the states on free atoms' orbitals, made orthogonal by Löwdin's method, and our own script averages over energy, so counts and shares are approximate.", "A shell's centre is the mean energy of the middle 80% of its filled states, over all its element's atoms, and its marks are the means around their 10% and 90% points. Its count includes its share of the bonds, so a formally empty shell has one too.", "Energies are from the valence-band top, and states are counted down to −12 eV. A shell may have gaps between its marks, so its centre is a mean and needn't be a level. Weight in a distant band can pull a mark far out, and the centre too.", "The shares of the highest filled and the lowest empty state are means over any states that are degenerate with them. Those within 0.3 eV can differ, since a flatter band nearby can outweigh that state.", "The rest of the states lies in shells that aren't named, such as most elements' outer s, or in no orbital, as between the atoms. Most metals' empty p shells aren't projected on, so their neighbours' counts and shares take in part of that weight.", "The remaining notes are on the crystal's structure and ground state.", "r²SCAN can choose the wrong magnetic order, or give one to a crystal that really has none."], "caution": "Some of these results are doubtful; see the notes after them.", "values": {"filled_shells": {"Nb 4d": {"electrons_per_atom": 2.4, "centre_eV": -7.19, "lower_mark_eV": -10.4, "upper_mark_eV": -2.3}, "Si 3p": {"electrons_per_atom": 0.7, "centre_eV": -9.95, "lower_mark_eV": -11.6, "upper_mark_eV": -6.6}, "P 3p": {"electrons_per_atom": 1.0, "centre_eV": -8.71, "lower_mark_eV": -10.4, "upper_mark_eV": -5.6}, "O 2p": {"electrons_per_atom": 4.8, "centre_eV": -6.25, "lower_mark_eV": -9.7, "upper_mark_eV": -3.9}}, "shares_within_0.3_eV_of_the_valence_band_top_percent": {"Nb 4d": 72, "O 2p": 18, "P 3p": 4, "the rest": 6}, "shares_within_0.3_eV_of_the_conduction_band_bottom_percent": {"Nb 4d": 70, "O 2p": 19, "P 3p": 5, "the rest": 6}, "shares_of_the_highest_filled_state_percent": {"Nb 4d": 72, "O 2p": 20, "P 3p": 3, "the rest": 5}, "shares_of_the_lowest_empty_state_percent": {"Nb 4d": 69, "O 2p": 17, "P 3p": 6, "the rest": 7}, "other_spins_edge_below_the_valence_band_top_eV": 3.39, "other_spins_edge_above_the_conduction_band_bottom_eV": 0.11, "top_and_bottom_have_opposite_spins": false}, "structure": {"cell": {"a": 8.557, "c": 21.69}, "sites": [["Nb", "3a", 0, 0, 0], ["Nb", "3a", 0, 0, 0.2176], ["Nb", "3a", 0, 0, 0.498], ["Si", "3a", 0, 0, 0.7158], ["P", "9b", 0.0527, 0.3614, 0.7754], ["P", "9b", 0.0632, 0.6719, 0.2794], ["O", "9b", 0.0081, 0.1917, 0.0528], ["O", "9b", 0.036, 0.8389, 0.5542], ["O", "9b", 0.0172, 0.1726, 0.7645], ["O", "9b", 0.061, 0.8472, 0.2718], ["O", "9b", 0.153, 0.4629, 0.1175], ["O", "9b", 0.1505, 0.684, 0.6185], ["O", "9b", 0.1692, 0.4439, 0.8325], ["O", "9b", 0.1711, 0.6834, 0.3363]], "relaxed_in": "r²SCAN", "starting_structure": "a guess, made by putting other elements into another crystal's structure, and relaxing or resizing it with learned potentials"}, "ground_state": {"method": "r²SCAN", "program": "our DFT code", "energy_above_hull_meV_per_atom": 3, "magnetic_order": "ferromagnetic", "kind_of_order_is_decided_in_this_method": false}, "notes_on_the_results": {"notes": ["What a shell has below the lowest energy that is counted, as in the 2s bands of N, O and F, is left out, so its count can be short. That limit may run through a band here, so the marks and centres of Si 3p and P 3p may depend on it.", "The remaining notes are on the crystal's structure and ground state.", "The magnetic order is undecided, since the lowest states are too close to rank with confidence. The spins lie 8.6 Å or more apart and hardly couple, so they would be paramagnetic at all but the lowest temperatures.", "Without a U, the gap in r²SCAN of a compound with moments on an open d shell can be several times too narrow."]}, "run_times": {"this_property": ["Our DFT code, r²SCAN single point with density of states (34 atoms, 4×4×4 k-mesh, 8×8×8 k-mesh for the density of states, spin-polarised): 3.3 min on 16 vCPUs (AMD EPYC)."]}}